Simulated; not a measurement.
{"formula": "Tl2SnTeO6", "space_group": "P-31c", "property": "Bader charges", "method": {"name": "r²SCAN+rVV10, with Bader's analysis of the density", "program": "our DFT code", "known_error": "In our tests on over 100 crystals, our DFT code's and VASP's mean charges of an element differed by 0.01 e in the median, and by about 0.3 e at most, in perchlorates, where our DFT code's match a calculation with all the electrons."}, "notes": ["A Bader charge is not an oxidation state: in a salt it's usually smaller, and in an alloy it also counts how the atoms share the space.", "Our own script averages the atoms' charges, and gives any maximum of the density on a bond between two like atoms of a non-metal or metalloid to those atoms.", "The values leave out spin–orbit coupling.", "The remaining notes are on the crystal's structure and ground state.", "The gap in r²SCAN+rVV10 is typically 20 to 30% too narrow, by our tests."], "structure": {"cell": {"a": 5.352, "c": 13.875}, "sites": [["Tl", "4f", "1/3", "2/3", 0.5618], ["Sn", "2c", "1/3", "2/3", 0.25], ["Te", "2a", 0, 0, 0.25], ["O", "12i", 0.0371, 0.3152, 0.1705]], "relaxed_in": "r²SCAN+rVV10", "starting_structure": "a guess, made by putting other elements into another crystal's structure, and relaxing or resizing it with learned potentials"}, "values": {"mean_charges_e": {"Tl": 0.77, "Sn": 2.56, "Te": 3.38, "O": -1.25}, "mean_basin_volumes_Å3": {"Tl": 30.1, "Sn": 10.2, "Te": 8.7, "O": 15.0}}, "ground_state": {"method": "r²SCAN+rVV10", "program": "our DFT code", "energy_above_hull_meV_per_atom": 0, "magnetic_order": "none"}, "run_times": {"this_property": ["Our DFT code, r²SCAN+rVV10 single point with Bader charges (20 atoms, 147 k-points): 12 s on 16 vCPUs (Intel Xeon)."]}}